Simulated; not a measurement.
{"property": "local vibrational modes of a defect", "host": "4H-SiC", "formula": "SiC", "defect": "vanadium (V, which isn't a vacancy) on a site of Si paired with an interstitial H", "symbol": "V_Si–H_i", "charge": "+2", "space_group_of_the_host": "P6_3mc", "series": ["Local modes of an interstitial H paired with another defect, in 4H-SiC", "Local modes of V_Si–H_i in 4H-SiC, by charge", "Local modes of V_Si–H_i(+2) across hosts"], "method": "Every value is calculated by DFT, and not measured, in the plane-wave PAW program VASP 6.6.1, and is in the meta-GGA r²SCAN unless it's under another method's name. The cell has 96 sites, on the lattice of r²SCAN in our DFT code, with one mean-value k-point, a cutoff of 500 eV and the PAW files C_GW_new, H_GW, Si and V_sv_GW. Its charge has a uniform background, and its forces no correction for that. Each run began with a rough one in PBEsol, from neutral atoms, whose mismatch in charge can set off a BRMIX warning there. The form and spin that it starts from were the lowest at this charge in HSE06, in a search of many sites, shapes and spins in our DFT code, on an earlier build, in which this charge is stable for some Fermi levels. That leaves out states whose carrier spreads into the host's bands. Such a search misses a lower form in about 4% of cases. r²SCAN relaxed that start, and moved the light atom (H#1) by ±0.02 Å along three axes. The other force constants began as the perfect supercell's in r²SCAN, with guessed springs for new bonds. Those that a local mode needs were then calculated, by further moves along it, until at least 95% of it lay along calculated moves. That analysis is by our own code. To compare methods, the screened hybrid HSE06 and the GGAs PBEsol and RPBE were each set to relax the defect in that cell, and to move it there along the highest of those modes, up to three (only the highest of a degenerate set), allowing for a small change in their shape. All keep that one lattice. Each method's own would change its values. A stretch's anharmonic levels solve Schrödinger's equation on r²SCAN's curve along that mode alone. That leaves out its coupling to bends, rotation and the neighbours' own motion, which matters most for H between two atoms or in a strong hydrogen bond. There is no dispersion term, spin–orbit coupling, temperature or zero-point expansion of the lattice.", "lab_check": "For modes of H, r²SCAN passed a check against 43 measured lines, mostly stretches, in Si, Ge, III–V and II–VI compounds and oxides. Taking the anharmonic fundamental where one is given, it was 3.3% off on average and 12% at worst, and its changes between defects in one host were 15% off, with the right sign in all 61 that were over 3%. Ten of those stretches have only a harmonic value, which was 5% too high on average. With the same anharmonic shifts, HSE06 was about 4% off (mostly too high), PBEsol 6% (mostly too low) and RPBE 3%. Over both H and heavier atoms, 45 isotope shifts were 4.6% off. Most of the measured lines were read in abstracts, reviews and tables, and no mode in a gap of the host's bands was among them.", "known_error": "In 95 defects in oxides, nitrides and other crystals with wide gaps, a cell of about twice this size changed local modes by 0.5% on average and 2.6% at most, but for one that relaxed otherwise. A 2×2×2 k-mesh changed those of about 120 defects by 0.2% on average and 3% at most. Harder PAW files at 950 eV changed 115 defects' modes by 0.5% on average and 7% at most. Moving every atom changed three defects' by at most 0.2%. A mode near a band's edge can count as local in one cell and not in another, and one can be missed if it's weakly localised, above all in a gap, or if it lies mostly on a displaced neighbour. Under 1,000 cm⁻¹ HSE06's values, which come from its forces, are now and then rough. ", "definitions": "A local mode here lies outside the perfect crystal's phonon bands (over 1% above their top, or in a gap and 2.5% clear of them), and has at least 30% of its kinetic energy on the light atoms and their neighbours. The defect's other atoms may have modes of their own, which are given apart, and only where they were calculated and lie over 2% above the bands. The point group is that of the atoms within about 3 Å of the defect, to 0.05 Å. Modes that it makes degenerate are given as one, at their mean, since the cell's shape and its k-points can split them, and can lower the point group too. Wavenumbers are harmonic unless they're called anharmonic, and are for each element's commonest isotope. Whether a mode shows in infrared absorption or Raman scattering isn't calculated. A light atom's force constants and own wavenumbers are with every other atom held, along its three principal axes, and aren't lines of a spectrum. Its quartiles are those of the wavenumbers among which its kinetic energy along that axis is shared once all atoms move. Inside the host's bands these are rough, since they rest mostly on the perfect crystal's force constants, and are no sharp lines. A small v is a vacancy.", "notes": ["The partly guessed force constants suggest a further mode above the host's bands, on the defect's other atoms. It wasn't calculated, and may be false."], "structure_in_r²SCAN": {"shape": "One H lies between the sites, with 1 C at 1.09 Å. One V lies 0.95 Å from a 4-fold site of Si, with 4 C at 1.89 to 2.06 Å, 1 H at 1.92 Å and 3 Si at 2.52 Å. Those two atoms are 1.92 Å apart.", "point_group": "C3v", "atoms_Å": {"H#1": "0.000 0.000 0.000", "C#2": "-0.006 -0.017 1.090", "V#3": "-0.004 -0.021 -1.919"}, "largest_force_left_eV/Å": 0.005}, "electrons_in_r²SCAN": {"net_spin_μB": 0, "least_gap_within_one_spin_at_the_k_point_eV": 1.65, "energies_of_other_net_spins_above_it_unrelaxed_eV": {"2 μB": 1.63}}, "top_of_the_host's_phonon_bands_in_r²SCAN": "956 cm⁻¹, from the force constants of a perfect cell of 160 sites. Those lack the long-range field of the longest longitudinal optical waves, which may lie higher, or in a gap. Without that field a gap among the optical bands can also close, and a mode in it then isn't listed.", "local_modes": [{"r²SCAN_wavenumber_cm⁻¹": 3133, "degeneracy": 1, "lies": "228% above the host's phonon bands", "motion": "It mainly stretches C#2–H#1.", "shares_of_its_kinetic_energy": {"H#1": 0.94, "C#2": 0.06}, "moves_for_a_longest_of_1": {"H#1": "0.00 0.01 -1.00", "C#2": "0.00 0.00 0.07"}, "changes_of_bonds_with_those_moves": {"H#1–C#2": 1.07, "H#1–V#3": -1.0}, "direction_of_H#1's_move": "1° from the c axis", "isotopes_in_r²SCAN": [{"change": "D in place of H at H#1", "wavenumber_cm⁻¹": 2284, "shift_cm⁻¹": -849.4, "ratio_of_H's_to_D's": 1.372}, {"change": "¹³C in place of ¹²C at C#2", "wavenumber_cm⁻¹": 3126, "shift_cm⁻¹": -7.2}], "anharmonic_in_r²SCAN": {"fundamental_cm⁻¹": 3052, "change_from_the_harmonic_%": -2.6, "first_overtone_cm⁻¹": 6035, "fundamental_with_D_cm⁻¹": 2239, "ratio_of_H's_to_D's": 1.363, "change_in_C#2–H#1_in_Å_and_energy_in_eV": ["-0.274 2.199", "-0.137 0.408", "0.000 0.000", "0.137 0.250", "0.274 0.821", "0.410 1.585"], "notes": ["Of the terms that are left out, the neighbours' giving way to its mean pull would by itself lower it by roughly 1%."]}, "by_method_cm⁻¹": {"r²SCAN": 3133, "HSE06": 3160, "PBEsol": 3035, "RPBE": 3099}, "methods'_range_as_%_of_their_mean": 4.0}], "light_atoms_in_r²SCAN": [{"atom": "H#1", "neighbours_Å": {"C#2": 1.09, "V#3": 1.919}, "angle_between_them_°": 178, "principal_axes": [{"axis": "0.00 -0.01 1.00", "force_constant_eV/Å²": 34.3, "own_wavenumber_cm⁻¹": 3042, "quartiles_cm⁻¹": [3130, 3130, 3130]}, {"axis": "0.13 0.99 0.01", "force_constant_eV/Å²": 1.16, "own_wavenumber_cm⁻¹": 560, "quartiles_cm⁻¹": [470, 590, 650]}, {"axis": "0.99 -0.13 0.00", "force_constant_eV/Å²": 1.12, "own_wavenumber_cm⁻¹": 549, "quartiles_cm⁻¹": [440, 580, 620]}], "harmonic_zero_point_energy_saved_by_D_meV": 73}], "bonds_by_method_Å": {"H#1–C#2": {"r²SCAN": 1.09, "HSE06": 1.089, "PBEsol": 1.104, "RPBE": 1.094}}, "host_crystal": {"primitive_cell_Å": ["3.0779 0.0000 0.0000", "-1.5390 2.6655 0.0000", "0.0000 0.0000 10.0772"], "supercell_matrices": {"96 sites": [[4, 2, 0], [-2, 2, 0], [1, 2, 1]]}}, "run_times": ["r²SCAN relaxation, force constants and local modes, in VASP, in the small cell (97 atoms): 3,914 s on 16 vCPUs (AMD EPYC).", "HSE06 relaxation and displacements, in VASP, in the small cell (97 atoms): 2,340 s on 32 vCPUs (AMD EPYC).", "PBEsol relaxation and displacements, in VASP, in the small cell (97 atoms): 207 s on 16 vCPUs (Intel Xeon).", "RPBE relaxation and displacements, in VASP, in the small cell (97 atoms): 182 s on 16 vCPUs (AMD EPYC).", "r²SCAN single point at another spin, in VASP, in the small cell (97 atoms): 154 s on 16 vCPUs (AMD EPYC)."]}